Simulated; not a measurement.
{"film": "amorphous In–Ga–Zn oxide (In:Ga:Zn = 3:2:1)", "defect": "an added H₂ molecule", "series": "H₂ molecules in amorphous In–Ga–Zn oxide (In:Ga:Zn = 3:2:1), from site to site", "method": "Plane-wave PAW DFT in our DFT code, at the one k-point (¼, ¼, ¼) and at the film's own fixed lattice. r²SCAN found the structures, with the middle of a smooth cutoff at 330 eV in the searches and then at 540 eV. HSE06, DD-PBE0 and HISS are single points at those structures, at 510 eV. DD-PBE0 has 1/ε∞ = 0.267 of exact exchange, by the film's calculated ε∞, and HISS is a double range-separated hybrid. An even number of electrons was relaxed without spin, and then tested for a lower magnetic state in r²SCAN, but in the hybrids only at saddles with a narrow gap. \"HSE06, relaxed\" is no single point, but has each structure converged again in HSE06. At each charge DFT relaxed starting structures about the site, and for a full shell that stayed there a learned potential proposed more. The lowest form at the site was taken, which needn't be the lowest in the cell. Where hops were searched, it then settled, step by step, into any lower minimum that it reaches with its electrons kept, either over less than 0.2 eV or, if that minimum is no hop away, by a way no higher than its lowest hop. Values are for the settled form unless they say otherwise. Only intact H₂ was searched, and a split pair may lie lower. Its turning is treated as a harmonic vibration, which is crude in a wide void. A hop moves an O or H by over 1.5 Å to another site, or changes what an H is bonded to. It keeps any trapped electrons at every minimum and saddle on its way, and in r²SCAN has a barrier back of at least 0.15 eV. Its barrier is r²SCAN's highest saddle over the start, with no zero-point energy or correction for images. Where it has several, those within 0.1 eV of that one were tested too, and some lower ones, as where its prefactor is large. Its rate adds the waiting time over any of them that lengthens the wait by a quarter or more in some method. An untested one may still be the slowest. A rate is along that one way, and counts no time in any minimum but the start. A hop's end may fall further. A single hop may be undone, so these aren't the activation energies of diffusion. Climbing-image nudged elastic bands (NEBs) ran towards the likeliest neighbouring minima. A saddle was sought at each hump, and any that converged was relaxed down both sides, until saddles, or NEBs with no hump, joined the two ends, or a few rounds had run. The lowest hops found are given, with each sort of end in turn. Rates are from harmonic transition-state theory with quantum modes and no thermal expansion, times Skodje and Truhlar's tunnelling factor for a parabolic barrier. A prefactor is one saddle's rate divided by exp(−barrier/kT), so it includes the zero-point energy, which the barrier leaves out. Every method's rate has r²SCAN's prefactor, in which any other mode within 15 cm⁻¹ of zero counts as 15. The modes are the whole cell's, at the lower cutoff. Structures and charges are r²SCAN's. In, Ga and Zn count as bonded to O within 2.65, 2.35 and 2.5 Å, and to H within 2.45, 2.2 and 2.25. A bond to O is broken or made if it passes that by 0.15 Å on both sides. Coordinates are in Å from the O, the vacant site, the H or the middle of two H.", "film's_making": "The film is modelled by 8 cubic, periodic and stoichiometric cells of 174 atoms, with no surface and no hydrogen of their own. A learned potential cooled each from a melt, at 10 K/ps from 1,900 to 700 K, at no pressure. r²SCAN relaxed the cells to zero pressure, though a cube keeps a shear stress of about 1 GPa, and aged them: it put a vacancy (neutral, and +2) or a proton at each O, or a hydride beside each metal atom, relaxed, undid that and relaxed again, and kept any form that was over 0.04 eV lower with no O–O or metal–metal bond. A wider search can still find lower ones. A sputtered or ALD film isn't made so, and its structure may differ.", "known_errors": "At 34 sites r²SCAN's search was repeated with twice the effort and another seed. Of their 50 lowest barriers, 37 stayed within 0.05 eV. The rest moved by a median of 24%, and three several-fold, mostly as the defect began in another form. At the full cutoff and with opposite finite differences, 12 hops' r²SCAN prefactors moved by 0.08 of a decade (root mean square; 20%), but the harmonic approximation itself wasn't tested. Converged again in cells eight times as large, in r²SCAN at the lower cutoff, 61 barriers moved by 0.10 eV (root mean square; 12% of their mean), and most where the defect rearranges the film widely. Nine more had saddles whose filled level lay over r²SCAN's conduction edge or within 0.3 eV of it, and at least four of those ionised. Even with their electrons kept at the defect, the nine fell by 25% on average (17% in HSE06 at those structures), and two by over 75%. At the same structures, 31 r²SCAN barriers differed in VASP by 0.05 eV (root mean square; 6%). Against the RPA at the same structures, 36 barriers of defects with H were on average 12% lower in r²SCAN, and 7 to 8% in HSE06 and DD-PBE0, while HISS's scattered by 12%. For 24 of bare vacancies, the root mean square difference was 5% in HSE06 and DD-PBE0, 10% in r²SCAN and 14% in HISS.", "lab_check": "We found no measured barrier or rate that is known to be this defect's, so these values are unchecked. Models of films' anneals and transistors' drift that were built on like calculations have missed their tests against measurements.", "cell": {"atoms": "In36 Ga24 Zn12 O102", "side_Å": 13.07, "film's_density_g/cm³": 6.15}, "site": "cell 7, site 144, an O that was chosen beside its cell's widest void", "charges": [{"charge": "0", "start": {"hydrogen_is": "H₂", "hydrogen": [{"nearest_O_Å": 2.038, "other_H_Å": 0.751, "Bader_charge_e": 0.04}, {"nearest_O_Å": 2.195, "other_H_Å": 0.751, "Bader_charge_e": -0.07}]}, "search": "33 relaxations at neighbouring places, 43 NEBs and 53 saddles", "hops": [{"hop": "from H₂ to one H on metal and a hydroxyl", "saddles_on_the_way": 2, "H_moves_Å": [1.21, 2.71], "film's_change": {"furthest_move": "In by 1.09 Å", "move_over_0.5_Å": "2 In and 3 O", "bonds_broken": "3 In–O", "bonds_made": "3 In–O and 1 Ga–O"}, "saddle": {"its_unstable_mode_moves_most": "H", "hydrogen": [{"nearest_O_Å": 2.225, "its_metals": "In at 2.01 Å (4 O)", "other_H_Å": 0.931, "Bader_charge_e": -0.38}, {"nearest_O_Å": 1.311, "next_O_Å": 2.62, "between_those_O_Å": 3.01, "nearest_O's_metals": "Ga at 1.81 Å (4 O), In at 2.13 Å (6 O)", "other_H_Å": 0.931, "Bader_charge_e": 0.37}], "atoms_within_3.5_Å_of_the_moving_H_xyz": "H 0.00 0.00 0.00; H 0.40 0.76 -0.37; O -0.82 -0.98 0.32; Ga -1.48 -1.01 -1.37; In -1.76 0.07 1.91; O -0.16 -0.48 -2.57; O 1.93 -1.25 1.50; In 0.89 2.60 0.25; O -0.82 2.32 1.38; O 2.68 1.48 0.17; Ga 3.06 0.21 1.40; O -3.27 0.76 0.53; Zn 2.94 0.76 -1.61; O -2.72 0.06 -2.20", "imaginary_wavenumber_cm⁻¹": 646}, "end": {"hydrogen_is": "one H on metal and a hydroxyl", "hydrogen": [{"nearest_O_Å": 2.46, "its_metals": "In at 1.86 Å (5 O), In at 2.11 Å (4 O)", "other_H_Å": 3.655, "Bader_charge_e": -0.44}, {"nearest_O_Å": 0.997, "next_O_Å": 1.73, "between_those_O_Å": 2.69, "nearest_O's_metals": "Ga at 1.85 Å (4 O), In at 2.20 Å (6 O)", "other_H_Å": 3.655, "Bader_charge_e": 0.64}]}, "end_over_the_start_eV": {"r²SCAN": -0.56, "HSE06": -0.71, "DD-PBE0": -0.72, "HISS": -0.75, "HSE06, relaxed": -0.71}, "barrier_eV": {"r²SCAN": 0.65, "HSE06": 0.63, "DD-PBE0": 0.64, "HISS": 0.67, "HSE06, relaxed": 0.63}, "barrier's_range_across_methods": {"eV": 0.05, "percent_of_their_mean": 8}, "repeats": [{"method": "r²SCAN in VASP 6.6.1, with its usual PAW potentials (In_d, Ga_d, Zn, O and H), at 600 eV and at the same k-point and structures. Where a filled level lies within 0.5 eV of the conduction edge, the lower of a singlet and a triplet is taken. A charged cell's PBEsol start warns of BRMIX, as it begins from neutral atoms.", "barrier_eV": 0.7}], "zero-point_change_eV": -0.04, "rates": {"100 °C": {"prefactor_THz": 94.0, "log10_of_the_rate_per_second": {"r²SCAN": 5.2, "HSE06": 5.5, "DD-PBE0": 5.3, "HISS": 4.9, "HSE06, relaxed": 5.5}, "range_in_decades": 0.7, "H's_rate_over_D's": 2.6}, "250 °C": {"prefactor_THz": 51.0, "log10_of_the_rate_per_second": {"r²SCAN": 7.4, "HSE06": 7.7, "DD-PBE0": 7.5, "HISS": 7.2, "HSE06, relaxed": 7.7}, "range_in_decades": 0.5, "H's_rate_over_D's": 2.2}, "400 °C": {"prefactor_THz": 35.0, "log10_of_the_rate_per_second": {"r²SCAN": 8.7, "HSE06": 8.8, "DD-PBE0": 8.8, "HISS": 8.5, "HSE06, relaxed": 8.9}, "range_in_decades": 0.4, "H's_rate_over_D's": 2.0}}}, {"hop": "H₂ moves to another place", "saddles_on_the_way": 1, "at_the_highest": "a rearrangement on the way", "H_moves_Å": [2.24, 1.74], "film's_change": {"furthest_move": "O by 1.42 Å", "move_over_0.5_Å": "4 O, 2 In and 2 Ga", "bonds_broken": "6 In–O and 1 Ga–O", "bonds_made": "4 In–O and 2 Ga–O"}, "saddle": {"its_unstable_mode_moves_most": "O", "hydrogen": [{"nearest_O_Å": 2.195, "other_H_Å": 0.749, "Bader_charge_e": 0.06}, {"nearest_O_Å": 2.476, "other_H_Å": 0.749, "Bader_charge_e": -0.07}], "moving_O's_metals": "In at 2.10 Å (6 O), In at 2.14 Å (5 O)", "atoms_within_3.5_Å_of_the_moving_O_xyz": "O 0.00 0.00 0.00; In -0.34 -1.78 1.05; In -0.83 1.76 0.88; H 1.26 1.64 -0.73; Ga 0.11 -1.73 -1.89; Ga -0.81 1.12 -2.37; H 1.09 2.30 -1.04; O -1.71 2.08 -1.04; O -1.03 -2.59 -0.79; O 1.93 -1.37 -1.85; O -0.17 -0.80 2.94; O 2.88 0.77 0.71; O -2.51 0.85 1.62; Zn 2.93 -1.01 -0.19; O -1.05 -0.63 -2.87; In 1.90 0.80 2.52; O 1.95 -2.54 0.69; O 0.30 2.19 2.61", "imaginary_wavenumber_cm⁻¹": 61}, "end": {"hydrogen_is": "H₂", "hydrogen": [{"nearest_O_Å": 2.109, "other_H_Å": 0.751, "Bader_charge_e": 0.04}, {"nearest_O_Å": 2.331, "other_H_Å": 0.751, "Bader_charge_e": -0.05}]}, "end_over_the_start_eV": {"r²SCAN": 0.25, "HSE06": 0.18, "DD-PBE0": 0.18, "HISS": 0.17, "HSE06, relaxed": 0.19}, "barrier_eV": {"r²SCAN": 0.68, "HSE06": 0.63, "DD-PBE0": 0.64, "HISS": 0.69, "HSE06, relaxed": 0.63}, "barrier's_range_across_methods": {"eV": 0.06, "percent_of_their_mean": 9}, "zero-point_change_eV": -0.05, "rates": {"100 °C": {"prefactor_THz": 390.0, "log10_of_the_rate_per_second": {"r²SCAN": 5.4, "HSE06": 6.1, "DD-PBE0": 5.9, "HISS": 5.2, "HSE06, relaxed": 6.1}, "range_in_decades": 0.8, "H's_rate_over_D's": 1.1}, "250 °C": {"prefactor_THz": 350.0, "log10_of_the_rate_per_second": {"r²SCAN": 8.0, "HSE06": 8.5, "DD-PBE0": 8.4, "HISS": 7.9, "HSE06, relaxed": 8.5}, "range_in_decades": 0.6, "H's_rate_over_D's": 1.0}, "400 °C": {"prefactor_THz": 330.0, "log10_of_the_rate_per_second": {"r²SCAN": 9.4, "HSE06": 9.8, "DD-PBE0": 9.7, "HISS": 9.3, "HSE06, relaxed": 9.8}, "range_in_decades": 0.5, "H's_rate_over_D's": 1.0}}}, {"hop": "from H₂ to one H on metal and a hydroxyl", "saddles_on_the_way": 1, "H_moves_Å": [1.18, 3.34], "film's_change": {"furthest_move": "O by 0.42 Å", "bonds_made": "1 In–O"}, "saddle": {"its_unstable_mode_moves_most": "H", "hydrogen": [{"nearest_O_Å": 2.229, "its_metals": "In at 2.08 Å (6 O)", "other_H_Å": 1.018, "Bader_charge_e": -0.43}, {"nearest_O_Å": 1.223, "next_O_Å": 2.49, "between_those_O_Å": 3.22, "nearest_O's_metals": "Ga at 1.93 Å (4 O), Zn at 2.11 Å (4 O), In at 2.20 Å (5 O)", "other_H_Å": 1.018, "Bader_charge_e": 0.43}], "atoms_within_3.5_Å_of_the_moving_H_xyz": "H 0.00 0.00 0.00; H -0.70 0.69 -0.27; O 0.93 -0.65 0.46; Ga 2.19 0.82 0.50; O -2.10 -1.27 -0.45; In -2.44 0.50 0.85; O 1.61 1.94 -0.78; In 0.47 -0.44 2.61; Zn 1.19 -2.60 -0.31; O -1.30 0.71 2.60; Ga -2.34 -0.65 -2.16; In 0.02 3.27 -0.55; O -1.69 2.89 0.47; O 2.30 0.91 2.36; O -1.01 0.01 -3.30", "imaginary_wavenumber_cm⁻¹": 941}, "end": {"hydrogen_is": "one H on metal and a hydroxyl", "hydrogen": [{"nearest_O_Å": 2.406, "its_metals": "Ga at 1.68 Å (4 O), In at 2.13 Å (6 O)", "other_H_Å": 2.629, "Bader_charge_e": -0.47}, {"nearest_O_Å": 0.995, "next_O_Å": 1.88, "between_those_O_Å": 2.81, "nearest_O's_metals": "Ga at 1.97 Å (4 O), Zn at 2.15 Å (4 O), In at 2.25 Å (5 O)", "other_H_Å": 2.629, "Bader_charge_e": 0.62}]}, "end_over_the_start_eV": {"r²SCAN": 0.1, "HSE06": 0.04, "DD-PBE0": 0.04, "HISS": 0.08, "HSE06, relaxed": 0.05}, "barrier_eV": {"r²SCAN": 0.69, "HSE06": 0.69, "DD-PBE0": 0.7, "HISS": 0.8, "HSE06, relaxed": 0.69}, "barrier's_range_across_methods": {"eV": 0.11, "percent_of_their_mean": 16}, "zero-point_change_eV": -0.08, "rates": {"100 °C": {"prefactor_THz": 140.0, "log10_of_the_rate_per_second": {"r²SCAN": 4.8, "HSE06": 4.9, "DD-PBE0": 4.7, "HISS": 3.3, "HSE06, relaxed": 4.8}, "range_in_decades": 1.5, "H's_rate_over_D's": 3.9}, "250 °C": {"prefactor_THz": 49.0, "log10_of_the_rate_per_second": {"r²SCAN": 7.1, "HSE06": 7.1, "DD-PBE0": 6.9, "HISS": 6.0, "HSE06, relaxed": 7.0}, "range_in_decades": 1.1, "H's_rate_over_D's": 2.9}, "400 °C": {"prefactor_THz": 27.0, "log10_of_the_rate_per_second": {"r²SCAN": 8.3, "HSE06": 8.3, "DD-PBE0": 8.2, "HISS": 7.4, "HSE06, relaxed": 8.2}, "range_in_decades": 0.9, "H's_rate_over_D's": 2.4}}}, {"hop": "from H₂ to one H on metal and a hydroxyl", "saddles_on_the_way": 2, "H_moves_Å": [1.41, 1.28], "film's_change": {"furthest_move": "In by 0.84 Å", "move_over_0.5_Å": "2 In and 1 O", "bonds_broken": "3 In–O", "bonds_made": "3 In–O"}, "saddle": {"its_unstable_mode_moves_most": "H", "hydrogen": [{"nearest_O_Å": 2.228, "its_metals": "In at 2.14 Å (4 O)", "other_H_Å": 0.965, "Bader_charge_e": -0.39}, {"nearest_O_Å": 1.264, "next_O_Å": 2.64, "between_those_O_Å": 3.15, "nearest_O's_metals": "In at 2.07 Å (4 O), In at 2.23 Å (6 O), In at 2.34 Å (6 O)", "other_H_Å": 0.965, "Bader_charge_e": 0.35}], "atoms_within_3.5_Å_of_the_moving_H_xyz": "H 0.00 0.00 0.00; H 0.09 -0.86 -0.43; O -0.05 1.15 0.53; In -1.05 -1.66 1.18; In 1.70 1.59 -0.46; O -2.55 -0.68 -0.06; In -2.25 1.50 0.42; O 0.29 -1.13 2.66; In -0.07 1.04 2.87; O 3.02 0.00 -0.58; Ga -0.71 -2.55 -1.81; O -2.08 0.62 2.36; O -0.51 -3.27 -0.11; O 1.01 2.23 -2.31; O -2.56 1.43 -1.80", "imaginary_wavenumber_cm⁻¹": 809}, "end": {"hydrogen_is": "one H on metal and a hydroxyl", "hydrogen": [{"nearest_O_Å": 2.437, "its_metals": "Ga at 1.75 Å (4 O), In at 2.11 Å (4 O)", "other_H_Å": 1.502, "Bader_charge_e": -0.48}, {"nearest_O_Å": 0.99, "next_O_Å": 2.6, "between_those_O_Å": 3.1, "nearest_O's_metals": "In at 2.11 Å (4 O), In at 2.30 Å (6 O), In at 2.53 Å (6 O)", "other_H_Å": 1.502, "Bader_charge_e": 0.54}]}, "end_over_the_start_eV": {"r²SCAN": 0.44, "HSE06": 0.34, "DD-PBE0": 0.34, "HISS": 0.36, "HSE06, relaxed": 0.35}, "barrier_eV": {"r²SCAN": 0.72, "HSE06": 0.72, "DD-PBE0": 0.74, "HISS": 0.81, "HSE06, relaxed": 0.74}, "barrier's_range_across_methods": {"eV": 0.09, "percent_of_their_mean": 12}, "zero-point_change_eV": -0.08, "rates": {"100 °C": {"prefactor_THz": 1100.0, "log10_of_the_rate_per_second": {"r²SCAN": 5.3, "HSE06": 5.2, "DD-PBE0": 5.1, "HISS": 4.0, "HSE06, relaxed": 5.1}, "range_in_decades": 1.2, "H's_rate_over_D's": 3.2}, "250 °C": {"prefactor_THz": 440.0, "log10_of_the_rate_per_second": {"r²SCAN": 7.7, "HSE06": 7.7, "DD-PBE0": 7.5, "HISS": 6.8, "HSE06, relaxed": 7.5}, "range_in_decades": 0.9, "H's_rate_over_D's": 2.5}, "400 °C": {"prefactor_THz": 260.0, "log10_of_the_rate_per_second": {"r²SCAN": 9.0, "HSE06": 9.0, "DD-PBE0": 8.9, "HISS": 8.3, "HSE06, relaxed": 8.9}, "range_in_decades": 0.7, "H's_rate_over_D's": 2.2}}}, {"hop": "H₂ moves to another place", "saddles_on_the_way": 1, "H_moves_Å": [5.16, 4.37], "film's_change": {"furthest_move": "O by 0.25 Å"}, "saddle": {"its_unstable_mode_moves_most": "H", "hydrogen": [{"nearest_O_Å": 1.82, "its_metals": "Zn at 2.15 Å (4 O)", "other_H_Å": 0.755, "Bader_charge_e": -0.07}, {"nearest_O_Å": 1.737, "other_H_Å": 0.755, "Bader_charge_e": 0.03}], "atoms_within_3.5_Å_of_the_moving_H_xyz": "H 0.00 0.00 0.00; H -0.71 -0.19 -0.18; O 1.71 0.09 0.60; Zn 1.33 -1.64 -0.40; O -2.39 -0.03 -0.59; In 0.66 0.50 2.39; O 0.16 -1.95 -2.01; Ga 2.33 1.82 0.41; O -1.10 1.67 2.29; In -2.60 1.54 0.87; O 1.46 2.78 -0.86; O 0.59 -3.21 0.44; O 0.76 -1.57 2.90; Ga -2.43 0.39 -2.35", "imaginary_wavenumber_cm⁻¹": 371}, "end": {"hydrogen_is": "H₂", "hydrogen": [{"nearest_O_Å": 2.127, "its_metals": "In at 2.27 Å (5 O)", "other_H_Å": 0.763, "Bader_charge_e": -0.05}, {"nearest_O_Å": 1.926, "its_metals": "In at 2.25 Å (5 O)", "other_H_Å": 0.763, "Bader_charge_e": 0.04}]}, "end_over_the_start_eV": {"r²SCAN": 0.21, "HSE06": 0.16, "DD-PBE0": 0.15, "HISS": 0.09, "HSE06, relaxed": 0.17}, "barrier_eV": {"r²SCAN": 1.16, "HSE06": 1.11, "DD-PBE0": 1.11, "HISS": 1.1, "HSE06, relaxed": 1.13}, "barrier's_range_across_methods": {"eV": 0.06, "percent_of_their_mean": 5}, "zero-point_change_eV": 0.0, "rates": {"100 °C": {"prefactor_THz": 2.8, "log10_of_the_rate_per_second": {"r²SCAN": -3.2, "HSE06": -2.5, "DD-PBE0": -2.5, "HISS": -2.4, "HSE06, relaxed": -2.8}, "range_in_decades": 0.8, "H's_rate_over_D's": 1.5}, "250 °C": {"prefactor_THz": 2.8, "log10_of_the_rate_per_second": {"r²SCAN": 1.3, "HSE06": 1.8, "DD-PBE0": 1.8, "HISS": 1.9, "HSE06, relaxed": 1.6}, "range_in_decades": 0.6, "H's_rate_over_D's": 1.4}, "400 °C": {"prefactor_THz": 2.8, "log10_of_the_rate_per_second": {"r²SCAN": 3.8, "HSE06": 4.1, "DD-PBE0": 4.2, "HISS": 4.2, "HSE06, relaxed": 4.0}, "range_in_decades": 0.4, "H's_rate_over_D's": 1.4}}}]}], "note_on_the_runs": "A run of rough relaxations has up to four, with the time of all and the steps of the longest.", "run_times": ["rough r²SCAN relaxations of a search, in our DFT code, 9 runs (176 atoms): 450 to 992 s each on 4 vCPUs (AMD EPYC, Intel Xeon).", "rough r²SCAN bands, with their saddles and descents, in our DFT code, 22 runs (176 atoms): 198 to 8,196 s each on 8 vCPUs (AMD EPYC, Intel Xeon).", "rough r²SCAN bands, with their saddles and descents, in our DFT code, 21 runs (176 atoms): 343 to 4,257 s each on 4 vCPUs (AMD EPYC, Intel Xeon).", "r²SCAN saddle search and single point, in our DFT code, 5 runs (176 atoms): 201 to 349 s each on 8 vCPUs (AMD EPYC, Intel Xeon).", "single points in HSE06, DD-PBE0, HISS, with the search for lower states, in our DFT code, 10 runs (176 atoms): 41 to 92 s each on one H100.", "HSE06 saddle search and single point, in our DFT code, 5 runs (176 atoms): 30 to 36 s each on one H100.", "r²SCAN relaxation and single point, in our DFT code, 5 runs (176 atoms): 179 to 249 s each on 8 vCPUs (AMD EPYC, Intel Xeon).", "HSE06 relaxation and single point, in our DFT code, 5 runs (176 atoms): 25 to 43 s each on one H100.", "the whole cell's rough r²SCAN force constants, by finite differences, in our DFT code, 6 runs (176 atoms): 224 to 258 s each on one H100."]}